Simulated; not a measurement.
{"formula": "Ba2CaIr4Ge4", "space_group": "Cmcm", "property": "orbital make-up of the electronic states", "method": {"name": "r²SCAN, with Löwdin's projections of the states", "program": "our DFT code", "known_error": "In our tests on 61 crystals, our DFT code and VASP agreed within 0.05 eV on a centre and 1 point on a share nine times in ten, but another choice of orbitals often changes a share by 10 to 60% of itself, and typically moves a centre by 0.1 eV, or by 0.3 for an early metal's d and 0.7 for a metal's p."}, "notes": ["Our DFT code projects the states on free atoms' orbitals, made orthogonal by Löwdin's method, and our own script averages over energy, so counts and shares are approximate.", "A shell's centre is the mean energy of the middle 80% of its filled states, over all its element's atoms, and its marks are the means around their 10% and 90% points. Its count includes its share of the bonds, so a formally empty shell has one too.", "Energies are from the Fermi level, and states are counted down to −12 eV, or −17 for Ba 5p, Ge 4s and Ge 4p. A shell may have gaps between its marks, so its centre is a mean and needn't be a level. Weight in a distant band can pull a mark far out, and the centre too.", "Densities of states are of both spins, and are converged to about 5%, except beside narrow peaks and in dips. Those at the Fermi level are averaged over about 0.1 eV, so beside a steep edge they take in its tail.", "The rest of the states lies in shells that aren't named, such as most elements' outer s, or in no orbital, as between the atoms. Most metals' empty p shells aren't projected on, so their neighbours' counts and shares take in part of that weight.", "The empty d shells of Ba and Ca are projected on for the shares, and not for the counts.", "The d shells of Ba and Ca are wide enough to take in part of the neighbours' states, so their weight at the Fermi level can be too high.", "These states are calculated without spin–orbit coupling, which would split Ba 5p and Ir 5d."], "structure": {"cell": {"a": 10.881, "b": 7.509, "c": 11.669}, "sites": [["Ba", "8e", 0.212, 0, 0], ["Ca", "4c", 0, 0.0073, 0.25], ["Ir", "8f", 0, 0.3462, 0.6273], ["Ir", "8g", 0.1313, 0.3744, 0.25], ["Ge", "8f", 0, 0.327, 0.0782], ["Ge", "8g", 0.187, 0.6965, 0.25]], "relaxed_in": "r²SCAN", "starting_structure": "a guess, made by putting other elements into another crystal's structure, and relaxing or resizing it with learned potentials"}, "values": {"filled_shells": {"Ba 5p": {"electrons_per_atom": 6.0, "centre_eV": -13.57, "lower_mark_eV": -13.9, "upper_mark_eV": -12.8}, "Ir 5d": {"electrons_per_atom": 8.2, "centre_eV": -2.85, "lower_mark_eV": -5.3, "upper_mark_eV": -1.0}, "Ge 4s": {"electrons_per_atom": 1.5, "centre_eV": -9.01, "lower_mark_eV": -10.5, "upper_mark_eV": -3.5}, "Ge 4p": {"electrons_per_atom": 3.1, "centre_eV": -3.39, "lower_mark_eV": -6.1, "upper_mark_eV": -0.8}}, "states_at_the_fermi_level_per_eV_per_atom": 0.46, "mean_states_per_eV_per_atom_in_ranges_from_the_fermi_level": {"−1.5 to 0 eV": 0.55, "−0.3 to 0 eV": 0.54, "0 to 0.3 eV": 0.27, "0 to 1.5 eV": 0.38}, "shares_at_the_fermi_level_percent": {"Ir 5d": 36, "Ge 4p": 24, "Ba 5d": 19, "Ca 3d": 5, "Ge 4s": 4, "the rest": 12}, "states_at_the_fermi_level_per_eV_per_atom_of_its_element": {"Ba 5d": 0.48, "Ca 3d": 0.23, "Ir 5d": 0.46, "Ge 4s": 0.053, "Ge 4p": 0.3}}, "ground_state": {"method": "r²SCAN", "program": "our DFT code", "energy_above_hull_meV_per_atom": 0, "magnetic_order": "none"}, "notes_on_the_results": {"notes": ["Within 1.5 eV of the Fermi level the density of states, per eV and atom and averaged over about 0.1 eV, is highest (0.83) at +1.25 eV. Within 1.5 eV of the Fermi level it is lowest (0.14) at +0.75 eV."]}, "run_times": {"this_property": ["Our DFT code, r²SCAN single point with density of states, 2 runs (22 atoms, 108 k-points, 726-point k-mesh for the density of states): 76 s to 2.0 min each on 16 vCPUs (AMD EPYC).", "Of these, the runs added for the analysis of the shells (methods run: r²SCAN) used 20 vCPU-minutes.", "Of these, the runs added for the analysis of the Fermi level (methods run: r²SCAN) used 31 vCPU-minutes.", "A calculation may also rest on runs that weren't added for it."]}}